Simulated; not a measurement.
{"formula": "TaRh9Sn2", "space_group": "P4/mmm", "property": "plasma frequency and Fermi velocity", "method": {"name": "r²SCAN", "program": "The DFT code and BoltzTraP2 26.3.1", "known_error": "In our tests on 28 metals, its plasma frequencies missed the measured ones by 13% in the median and were mostly too high, most of all in the magnets Fe and FeSn, at 1.7 and 2.6 times the measured."}, "notes": ["BoltzTraP2 interpolated the bands from 760 irreducible k-points. The sums over the Fermi surface are at 300 K, without spin–orbit coupling. The plasma frequency is Drude's, unscreened. All electrons are taken to have one mean free path λ, which isn't calculated. Correlations that make electrons heavier are left out."], "values": {"plasma_frequency_eV": 4.24, "rms_fermi_velocity_1e5_m_per_s": 4.03, "resistivity_times_mean_free_path_1e-16_ohm_m2": 11.5, "lowest_plasma_frequency_eV": 3.31, "highest_plasma_frequency_eV": 4.63, "resistivity_times_mean_free_path_along_best_axis_1e-16_ohm_m2": 9.74, "resistivity_times_mean_free_path_along_worst_axis_1e-16_ohm_m2": 18.0}, "structure": {"cell": {"a": 3.905, "c": 11.715}, "sites": [["Ta", "1a", 0, 0, 0], ["Rh", "1c", 0.5, 0.5, 0], ["Rh", "2e", 0, 0.5, 0.5], ["Rh", "2h", 0.5, 0.5, 0.3298], ["Rh", "4i", 0, 0.5, 0.1602], ["Sn", "2g", 0, 0, 0.3339]], "relaxed_in": "r²SCAN", "starting_structure": "a guess, made by putting other elements into another crystal's structure, and relaxing or resizing it with learned potentials"}, "ground_state": {"method": "r²SCAN", "program": "dft", "energy_above_hull_meV_per_atom": 14, "magnetic_order": "none"}, "notes_on_the_results": {"notes": ["The plasma frequency is 4.63 eV in the ab plane and 3.31 along c, with a root mean square of 4.24. On their own k-mesh, these sums have 0.63 states per eV and atom at the Fermi level.", "The resistivity times λ is 9.74 × 10⁻¹⁶ Ω m² in the ab plane and 18.0 along c, with a harmonic mean of 11.5."]}, "run_times": {"this_property": ["r²SCAN single point with band energies (12 atoms, 256 k-points, bands at 56 k-points): 24 s on 4 vCPUs (AMD EPYC).", "r²SCAN single point with band energies, 6 runs (12 atoms, 256 k-points): from 12 s (bands at 126 k-points) to 30 s (bands at 760 k-points) on 16 vCPUs (AMD EPYC), summing to 2.1 min.", "BoltzTraP2, band interpolation and Boltzmann transport, 4 runs (12 atoms, 13 bands): from 4 s (56 irreducible k-points) to 10 s (760 irreducible k-points) on 4 vCPUs (AMD EPYC), summing to 25 s.", "Together these used 37 vCPU-minutes."]}}